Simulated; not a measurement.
{"material": "P4₂/mnm TaO₂(100) on P6₃mc ZnS(0001)A [4H polytype]", "family": "metals on semiconductors and insulators", "design": {"substrate": "ZnS P6_3mc", "film": "TaO2", "fit": 1}, "method": "One abrupt interface between two stoichiometric slabs in vacuum, at 0 K, with the film strained to the substrate. Indices are on the axes of each space group's standard setting. Each crystal was relaxed beforehand in r²SCAN+rVV10 in VASP. The learned potential PET-MAD ranked its faces and endings, and with D3 chose the arrangement, and but for magnetic metals and some other magnets set the film's thinning and inner displacements and each slab's far face, which DFT holds as they are. r²SCAN+rVV10 in our DFT code (PAW, 480 eV, dipole correction) relaxed up to 6 Å on each side of the interface, and the same atoms of each slab alone, for up to three pairs of endings. The values are those of the pair with the highest work of separation less the cost of its two cuts, which is the potential's less what the bare slabs gain in DFT. Band edges are those of the unstrained bulk crystals in HSE06, plus any spin–orbit shift from r²SCAN in VASP, lined up by the atoms' potentials in each slab's middle, and followed to the interface along any field there.", "check_against_measurements": {"summary": "The barriers were compared with published measurements on 249 pairs, whatever face was measured and with a pair's two barriers related by its measured gap, and were 0.45 eV off for electrons and 0.53 for holes (root mean square), with the largest misses on wide gaps. Their differences between two substrates under one metal beat predicting none, though for electrons only narrowly without the gaps of over 5 eV, but those between two metals on one substrate didn't: they were 0.44 eV off against 0.38, though 70% of those measured at 0.2 eV or more had the right sign. The works were compared with those of 62 pairs, mostly from liquid drops on ceramics or glass and then raised by 28% (the median by which the solid metals' calculated surface energies exceed their liquids' measured surface tensions), and were 0.76 J/m² too high on average, most of all on nitrides, SiC and diamond, and their differences were worse than predicting none (1.04 against 0.54 J/m²). The dipole is unchecked. Where two metals' barriers were calculated to differ by 0.65 eV or more, the measured difference was typically a third of that, so a ranking of metals is the calculation's, and may not hold in real contacts. The 25 electron barriers that were calculated at 0.6 eV or less, with 1.5 eV or more for holes, were 0.5 eV too low on average. About a fifth of the library was added after this comparison: most of its magnets, ordered alloys and semimetals, every crystal of over 24 atoms, and those with Pr, Nd or a noble gas. Eleven electron barriers with those metals, seven of them Cr's, were then 0.77 eV off, or 0.43 without Cr on BN, which was 2.2 eV too low. Three more were stopped unfinished.", "properties": {"electron barrier": {"bar": "missed, with an error in a change of substrate of 0.63 eV, against a bar of 0.40 and 1.31 for predicting no change", "least_change_taken_as_resolved": "0.65 eV"}, "hole barrier": {"bar": "missed, with an error in a change of substrate of 0.80 eV, against a bar of 0.40 and 1.71 for predicting no change", "least_change_taken_as_resolved": "0.8 eV"}}, "failed": {"a barrier's change between two metals on one substrate": "an error of 0.44 eV, against a bar of 0.40 and 0.38 for predicting no change", "work of separation": "an error in a change of 1.04 J/m², against a bar of 0.45 and 0.54 for predicting no change"}}, "warnings": ["Nothing tests how far the two crystals would react in time, or whether this interface could be grown. Other faces, endings or oxygen contents can give very different values."], "caution": "Some of these results are doubtful; see the notes after them.", "substrate": {"formula": "ZnS", "space_group": "P6_3mc", "lattice_lengths_A": [3.796, 3.796, 12.425], "face": "(0001)A", "cells_in_the_ending": 4, "outer_planes_before_relaxing": "S, Zn₄ at 2.3 Å", "on_the_relaxed_bare_face": "each element's outermost atom lies at a depth of 0.0 Å for S and 1.5 Å for Zn", "hse06_gap_eV": 3.44, "r2scan_rvv10_gap_without_spin_orbit_coupling_eV": 2.73, "spin_orbit_coupling_included": true, "bare_ionisation_energy_eV": 6.92, "bare_electron_affinity_eV": 3.48}, "film": {"formula": "TaO2", "space_group": "P4_2/mnm", "lattice_lengths_A": [4.948, 4.948, 2.853], "face": "(100)", "cells_in_the_ending": 1, "outer_planes_before_relaxing": "O, Ta at 1.1 Å, O at 2.1 Å, O at 2.5 Å", "on_the_relaxed_bare_face": "each element's outermost atom lies at a depth of 0.0 Å for O and 1.3 Å for Ta", "note": "The lattice lengths are the unstrained crystal's, and the bare levels the strained film's.", "bare_work_function_eV": 4.53}, "fit": "7 cells of TaO₂(100) on 8 of ZnS(0001)A, with [012] along [11-20], in 99.8 Å² and 233 atoms; the film is strained by +0.6% and +0.4% in the plane and −0.6% along its normal", "values": {"electron_barrier_eV": 0.96, "hole_barrier_eV": 2.48, "work_of_separation_J_per_m2": 1.5, "shortest_distance_across_A": 1.97, "interface_dipole_eV": 0.08}, "standard_errors": {}, "definitions": {"electron_barrier_eV": "The substrate's conduction edge less the Fermi level.", "hole_barrier_eV": "The Fermi level less the substrate's valence edge.", "work_of_separation_J_per_m2": "The energy to part the interface into two relaxed slabs, with the film still strained.", "shortest_distance_across_A": "The shortest distance between an atom of the substrate and one of the film.", "interface_dipole_eV": "How far joining raises the film's levels against the substrate's, from where a common vacuum level puts them."}, "search": ["the learned potential PET-MAD, with D3's dispersion, relaxed 32 placings of 2 pairs of endings, and has a work of separation of 1.38 J/m² for this one", "ZnS(0001)A is made neutral by a partly filled outer plane, and ends, before relaxing and in 4 cells of its face, in S, Zn₄ at 2.3 Å", "TaO₂ ends, before relaxing and in one cell of its face, in O, Ta at 1.1 Å, O at 2.1 Å, O at 2.5 Å", "this ZnS is the 4H polytype, with four planes of anions to a repeat"], "other_endings": ["in the same DFT with ZnS ending in another arrangement of the same planes, which ranks 0.14 J/m² behind: electron barrier 1.03 eV, hole barrier 2.42 eV, dipole +0.06 eV and work of separation 1.36 J/m², with a bare ionisation energy of 6.88 eV for ZnS and O–Zn nearest across (its joined cell's furthest atom, of O, moved 2.70 Å; less sure, for a rearranged joined cell, a rearranged bare slab and the start of a reaction or of mixing)"], "bonding": "shortest distance across 1.97 Å (O–Zn, the film's atom first); contacts within 1.17 times their covalent radii and 0.7 Å of both atoms' shortest: O–Zn 6.0 per nm² at 1.97–2.08 Å, Ta–S 5.0 per nm² at 2.49–2.85 Å", "structure": {"cell_A": [[7.592, 0.0, 0.0], [0.0, 13.149, 0.0], [0.0, 0.0, 50.4]], "symbols": "S S S Zn Zn Zn Zn S S S S Zn Zn Zn Zn S S S S Zn Zn Zn Zn S S S S Zn Zn Zn Zn S S S S Zn Zn Zn Zn S S S S Zn Zn Zn Zn S S S S Zn Zn Zn Zn S S S S Zn Zn Zn Zn S S S S Zn Zn Zn Zn S S S S Zn Zn Zn Zn S S S S Zn Zn Zn Zn S S S S Zn Zn Zn Zn S S S S Zn Zn Zn Zn S S S S Zn Zn Zn Zn S S S S Zn Zn Zn Zn S S S S Zn Zn Zn Zn S O Ta O O Ta O O Ta O O Ta O O Ta O O Ta O O Ta O O Ta O O Ta O O Ta O O Ta O O Ta O O Ta O O Ta O O Ta O O Ta O O Ta O O Ta O O Ta O O Ta O O Ta O O Ta O O Ta O O Ta O O Ta O O Ta O O Ta O O Ta O O Ta O O Ta O O Ta O O Ta O O Ta O O Ta O O Ta O", "substrate_atoms": 128, "positions_from_the_learned_potential_A": [[0.03, 13.13, 6.84], [5.69, 3.34, 6.84], [7.55, 6.56, 6.84], [1.89, 5.92, 7.77], [4.18, 1.98, 7.77], [5.69, 5.49, 7.72], [7.21, 1.98, 7.77], [1.9, 5.48, 10.04], [3.79, 2.2, 10.04], [5.69, 5.48, 10.08], [0.0, 2.2, 10.04], [0.01, 13.15, 10.83], [5.69, 3.3, 10.83], [7.58, 6.57, 10.83], [1.9, 3.29, 10.82], [0.0, 0.0, 13.15], [5.69, 3.29, 13.15], [0.0, 6.57, 13.15], [1.9, 3.29, 13.15], [5.69, 1.1, 13.93], [3.8, 4.38, 13.93], [1.9, 1.1, 13.93], [0.0, 4.38, 13.93], [5.69, 1.1, 16.26], [3.8, 4.38, 16.26], [1.9, 1.1, 16.26], [0.0, 4.38, 16.26], [0.0, 0.0, 17.04], [5.69, 3.29, 17.04], [0.0, 6.57, 17.04], [1.9, 3.29, 17.04], [0.0, 0.0, 19.37], [5.69, 3.29, 19.37], [0.0, 6.57, 19.37], [1.9, 3.29, 19.37], [1.9, 5.48, 20.15], [3.8, 2.19, 20.15], [5.69, 5.48, 20.15], [0.0, 2.19, 20.15], [1.9, 5.48, 22.48], [3.8, 2.19, 22.48], [5.69, 5.48, 22.48], [0.0, 2.19, 22.48], [0.0, 0.0, 23.26], [5.69, 3.29, 23.26], [0.0, 6.57, 23.26], [1.9, 3.29, 23.26], [0.02, 13.13, 25.58], [5.7, 3.28, 25.59], [7.56, 6.57, 25.58], [1.91, 3.29, 25.57], [5.75, 1.1, 26.39], [3.81, 4.41, 26.3], [1.93, 1.08, 26.26], [0.02, 4.39, 26.32], [5.85, 1.12, 28.76], [3.83, 4.45, 28.63], [1.98, 1.09, 28.58], [0.08, 4.34, 28.65], [0.18, 13.13, 29.44], [5.72, 3.35, 29.31], [7.59, 6.45, 29.58], [2.0, 3.25, 29.33], [2.25, 3.32, 31.63], [3.83, 6.56, 6.84], [1.9, 9.91, 6.84], [3.76, 13.14, 6.84], [5.69, 12.5, 7.77], [0.38, 8.55, 7.77], [1.89, 12.06, 7.72], [3.41, 8.55, 7.77], [5.69, 12.05, 10.04], [7.59, 8.77, 10.04], [1.9, 12.06, 10.08], [3.8, 8.77, 10.04], [3.81, 6.57, 10.83], [1.9, 9.88, 10.83], [3.78, 13.15, 10.83], [5.69, 9.87, 10.82], [3.8, 6.57, 13.15], [1.9, 9.86, 13.15], [3.8, 13.15, 13.15], [5.69, 9.86, 13.15], [1.9, 7.67, 13.93], [0.0, 10.96, 13.93], [5.69, 7.67, 13.93], [3.8, 10.96, 13.93], [1.9, 7.67, 16.26], [0.0, 10.96, 16.26], [5.69, 7.67, 16.26], [3.8, 10.96, 16.26], [3.8, 6.57, 17.04], [1.9, 9.86, 17.04], [3.8, 13.15, 17.04], [5.69, 9.86, 17.04], [3.8, 6.57, 19.37], [1.9, 9.86, 19.37], [3.8, 13.15, 19.37], [5.69, 9.86, 19.37], [5.69, 12.05, 20.15], [0.0, 8.77, 20.15], [1.9, 12.05, 20.15], [3.8, 8.77, 20.15], [5.69, 12.05, 22.48], [0.0, 8.77, 22.48], [1.9, 12.05, 22.48], [3.8, 8.77, 22.48], [3.8, 6.57, 23.26], [1.9, 9.86, 23.26], [3.8, 13.15, 23.26], [5.69, 9.86, 23.26], [3.78, 6.6, 25.59], [1.88, 9.87, 25.61], [3.86, 0.0, 25.58], [5.66, 9.82, 25.62], [1.86, 7.67, 26.34], [7.55, 10.95, 26.36], [5.68, 7.63, 26.45], [3.79, 10.98, 26.38], [1.78, 7.66, 28.68], [7.43, 10.95, 28.7], [5.65, 7.52, 28.83], [3.72, 11.07, 28.74], [3.62, 6.57, 29.56], [1.8, 9.9, 29.3], [3.9, 0.15, 29.47], [5.49, 9.75, 29.39], [1.55, 9.77, 31.56], [5.87, 3.23, 43.56], [6.69, 4.47, 42.32], [0.45, 0.72, 41.59], [7.58, 3.43, 41.0], [7.24, 1.64, 39.94], [1.48, 1.72, 38.96], [6.33, 2.69, 38.55], [6.71, 4.44, 37.49], [0.6, 0.52, 36.42], [0.08, 3.25, 36.08], [7.17, 1.54, 35.01], [1.4, 1.82, 34.1], [6.36, 2.62, 33.49], [6.66, 4.47, 32.67], [0.93, 0.03, 31.43], [0.45, 5.11, 43.56], [1.27, 6.35, 42.32], [2.62, 2.6, 41.59], [2.16, 5.31, 41.0], [1.82, 3.52, 39.94], [3.65, 3.59, 38.96], [0.91, 4.57, 38.55], [1.29, 6.32, 37.49], [2.75, 2.44, 36.47], [2.27, 5.22, 36.23], [1.93, 3.6, 35.03], [3.79, 3.53, 34.09], [0.61, 4.52, 33.84], [1.72, 6.0, 32.83], [3.84, 0.88, 31.3], [3.7, 1.35, 43.56], [4.52, 2.59, 42.32], [5.87, 11.99, 41.59], [5.42, 1.55, 41.0], [5.07, 12.91, 39.94], [6.91, 12.99, 38.96], [4.16, 0.81, 38.55], [4.54, 2.56, 37.49], [6.03, 11.79, 36.42], [5.5, 1.49, 36.13], [5.15, 12.91, 35.01], [6.95, 12.94, 33.88], [4.08, 0.84, 33.76], [4.45, 2.49, 32.59], [6.37, 11.36, 31.61], [6.95, 10.75, 43.56], [0.18, 11.99, 42.32], [1.54, 8.24, 41.59], [1.08, 10.95, 41.0], [0.73, 9.15, 39.94], [2.57, 9.23, 38.96], [7.42, 10.2, 38.55], [0.2, 11.95, 37.49], [1.67, 8.08, 36.48], [1.16, 10.84, 36.04], [0.64, 8.98, 35.05], [2.48, 9.4, 34.19], [7.25, 10.16, 33.76], [0.35, 11.76, 32.61], [2.97, 6.7, 31.45], [1.53, 12.62, 43.56], [2.35, 0.72, 42.32], [3.7, 10.12, 41.59], [3.25, 12.83, 41.0], [2.9, 11.03, 39.94], [4.74, 11.11, 38.96], [2.0, 12.08, 38.55], [2.37, 0.68, 37.49], [3.85, 9.99, 36.47], [3.39, 12.79, 36.17], [2.94, 11.14, 35.11], [4.58, 11.2, 33.91], [2.06, 12.25, 33.63], [2.38, 0.89, 32.63], [4.61, 9.17, 31.24], [4.78, 8.87, 43.56], [5.61, 10.11, 42.32], [6.96, 6.36, 41.59], [6.5, 9.07, 41.0], [6.16, 7.27, 39.94], [0.4, 7.35, 38.96], [5.25, 8.32, 38.55], [5.63, 10.08, 37.49], [7.13, 6.11, 36.39], [6.52, 8.92, 36.16], [6.25, 7.25, 35.02], [0.48, 7.24, 33.94], [5.25, 8.26, 33.6], [5.5, 10.0, 32.71], [0.05, 5.74, 31.56], [2.61, 6.99, 43.56], [3.44, 8.23, 42.32], [4.79, 4.48, 41.59], [4.33, 7.19, 41.0], [3.99, 5.4, 39.94], [5.82, 5.47, 38.96], [3.08, 6.45, 38.55], [3.46, 8.2, 37.49], [4.95, 4.32, 36.45], [4.48, 7.09, 36.16], [3.9, 5.36, 35.02], [5.62, 5.55, 33.83], [3.15, 6.84, 33.96], [3.29, 8.4, 32.69], [5.57, 3.64, 31.29]], "relaxed_positions_A": [[0.03, 13.13, 6.84], [5.69, 3.34, 6.84], [7.55, 6.56, 6.84], [1.89, 5.92, 7.77], [4.18, 1.98, 7.77], [5.69, 5.49, 7.72], [7.21, 1.98, 7.77], [1.9, 5.48, 10.04], [3.79, 2.2, 10.04], [5.69, 5.48, 10.08], [0.0, 2.2, 10.04], [0.01, 13.15, 10.83], [5.69, 3.3, 10.83], [7.58, 6.57, 10.83], [1.9, 3.29, 10.82], [0.0, 0.0, 13.15], [5.69, 3.29, 13.15], [0.0, 6.57, 13.15], [1.9, 3.29, 13.15], [5.69, 1.1, 13.93], [3.8, 4.38, 13.93], [1.9, 1.1, 13.93], [0.0, 4.38, 13.93], [5.69, 1.1, 16.26], [3.8, 4.38, 16.26], [1.9, 1.1, 16.26], [0.0, 4.38, 16.26], [0.0, 0.0, 17.04], [5.69, 3.29, 17.04], [0.0, 6.57, 17.04], [1.9, 3.29, 17.04], [0.0, 0.0, 19.37], [5.69, 3.29, 19.37], [0.0, 6.57, 19.37], [1.9, 3.29, 19.37], [1.9, 5.48, 20.15], [3.8, 2.19, 20.15], [5.69, 5.48, 20.15], [0.0, 2.19, 20.15], [1.9, 5.48, 22.48], [3.8, 2.19, 22.48], [5.69, 5.48, 22.48], [0.0, 2.19, 22.48], [0.0, 0.0, 23.26], [5.69, 3.29, 23.26], [0.0, 6.57, 23.26], [1.9, 3.29, 23.26], [0.01, 13.14, 25.57], [5.71, 3.29, 25.58], [7.57, 6.58, 25.58], [1.91, 3.31, 25.56], [5.74, 1.11, 26.41], [3.81, 4.42, 26.31], [1.93, 1.1, 26.27], [0.01, 4.39, 26.35], [5.83, 1.14, 28.76], [3.82, 4.46, 28.62], [1.98, 1.13, 28.56], [0.06, 4.36, 28.67], [0.17, 13.14, 29.43], [5.69, 3.38, 29.35], [7.61, 6.47, 29.6], [1.99, 3.27, 29.4], [2.27, 3.36, 31.66], [3.83, 6.56, 6.84], [1.9, 9.91, 6.84], [3.76, 13.14, 6.84], [5.69, 12.5, 7.77], [0.38, 8.55, 7.77], [1.89, 12.06, 7.72], [3.41, 8.55, 7.77], [5.69, 12.05, 10.04], [7.59, 8.77, 10.04], [1.9, 12.06, 10.08], [3.8, 8.77, 10.04], [3.81, 6.57, 10.83], [1.9, 9.88, 10.83], [3.78, 13.15, 10.83], [5.69, 9.87, 10.82], [3.8, 6.57, 13.15], [1.9, 9.86, 13.15], [3.8, 13.15, 13.15], [5.69, 9.86, 13.15], [1.9, 7.67, 13.93], [0.0, 10.96, 13.93], [5.69, 7.67, 13.93], [3.8, 10.96, 13.93], [1.9, 7.67, 16.26], [0.0, 10.96, 16.26], [5.69, 7.67, 16.26], [3.8, 10.96, 16.26], [3.8, 6.57, 17.04], [1.9, 9.86, 17.04], [3.8, 13.15, 17.04], [5.69, 9.86, 17.04], [3.8, 6.57, 19.37], [1.9, 9.86, 19.37], [3.8, 13.15, 19.37], [5.69, 9.86, 19.37], [5.69, 12.05, 20.15], [0.0, 8.77, 20.15], [1.9, 12.05, 20.15], [3.8, 8.77, 20.15], [5.69, 12.05, 22.48], [0.0, 8.77, 22.48], [1.9, 12.05, 22.48], [3.8, 8.77, 22.48], [3.8, 6.57, 23.26], [1.9, 9.86, 23.26], [3.8, 13.15, 23.26], [5.69, 9.86, 23.26], [3.79, 6.61, 25.58], [1.89, 9.88, 25.6], [3.85, 0.01, 25.57], [5.67, 9.83, 25.61], [1.87, 7.66, 26.36], [7.55, 10.95, 26.37], [5.69, 7.64, 26.45], [3.79, 10.98, 26.38], [1.81, 7.66, 28.68], [7.43, 10.96, 28.7], [5.68, 7.56, 28.81], [3.73, 11.07, 28.72], [3.67, 6.58, 29.58], [1.81, 9.9, 29.3], [3.87, 0.15, 29.47], [5.49, 9.78, 29.48], [1.63, 9.82, 31.55], [5.89, 3.18, 43.59], [6.71, 4.42, 42.35], [0.47, 0.67, 41.61], [7.6, 3.38, 41.03], [7.26, 1.58, 39.97], [1.5, 1.66, 38.99], [6.35, 2.63, 38.58], [6.73, 4.38, 37.52], [0.64, 0.46, 36.4], [0.07, 3.25, 36.12], [7.21, 1.53, 35.04], [1.45, 1.79, 34.07], [6.37, 2.58, 33.46], [6.72, 4.49, 32.67], [0.88, 0.02, 31.33], [0.46, 5.06, 43.59], [1.29, 6.3, 42.35], [2.64, 2.55, 41.61], [2.18, 5.26, 41.03], [1.83, 3.46, 39.97], [3.67, 3.54, 38.99], [0.93, 4.51, 38.58], [1.31, 6.26, 37.52], [2.77, 2.39, 36.48], [2.24, 5.21, 36.21], [1.97, 3.57, 35.05], [3.83, 3.41, 34.04], [0.63, 4.46, 33.84], [1.8, 5.92, 32.83], [3.79, 0.89, 31.29], [3.72, 1.3, 43.59], [4.54, 2.54, 42.35], [5.89, 11.94, 41.61], [5.43, 1.5, 41.03], [5.09, 12.85, 39.97], [6.92, 12.93, 38.99], [4.18, 0.76, 38.58], [4.56, 2.51, 37.52], [6.03, 11.72, 36.43], [5.51, 1.48, 36.14], [5.25, 12.92, 35.04], [6.97, 12.91, 33.88], [4.1, 0.73, 33.73], [4.46, 2.36, 32.57], [6.32, 11.34, 31.66], [6.97, 10.69, 43.59], [0.2, 11.93, 42.35], [1.55, 8.18, 41.61], [1.09, 10.89, 41.03], [0.75, 9.1, 39.97], [2.58, 9.17, 38.99], [7.44, 10.15, 38.58], [0.22, 11.9, 37.52], [1.68, 8.06, 36.52], [1.12, 10.76, 36.03], [0.65, 8.88, 35.03], [2.52, 9.36, 34.2], [7.29, 10.11, 33.73], [0.38, 11.79, 32.59], [3.1, 6.66, 31.45], [1.55, 12.57, 43.59], [2.37, 0.66, 42.35], [3.72, 10.06, 41.61], [3.26, 12.77, 41.03], [2.92, 10.98, 39.97], [4.75, 11.05, 38.99], [2.01, 12.03, 38.58], [2.39, 0.63, 37.52], [3.85, 9.96, 36.5], [3.41, 12.75, 36.12], [2.88, 11.07, 35.22], [4.58, 11.16, 34.03], [2.06, 12.12, 33.68], [2.32, 0.79, 32.69], [4.7, 9.16, 31.26], [4.8, 8.81, 43.59], [5.62, 10.05, 42.35], [6.98, 6.3, 41.61], [6.52, 9.01, 41.03], [6.17, 7.22, 39.97], [0.42, 7.3, 38.99], [5.27, 8.27, 38.58], [5.64, 10.02, 37.52], [7.12, 6.05, 36.42], [6.53, 8.88, 36.14], [6.26, 7.2, 35.04], [0.5, 7.13, 33.96], [5.23, 8.2, 33.61], [5.49, 10.0, 32.8], [0.06, 5.77, 31.56], [2.63, 6.93, 43.59], [3.46, 8.18, 42.35], [4.81, 4.42, 41.61], [4.35, 7.13, 41.03], [4.0, 5.34, 39.97], [5.84, 5.42, 38.99], [3.1, 6.39, 38.58], [3.48, 8.14, 37.52], [4.95, 4.28, 36.48], [4.48, 7.06, 36.17], [3.91, 5.28, 35.04], [5.63, 5.49, 33.8], [3.13, 6.78, 33.97], [3.31, 8.37, 32.68], [5.54, 3.63, 31.35]], "largest_force_eV_per_A": 0.074}, "notes_on_the_results": {"known_limit": "Against measurements of liquid metals on crystals with a gap, this method's works of separation did worse than predicting no change. They are those of ideal, clean faces, and can be many times the measured ones, above all on diamond, SiC and nitrides. ", "warnings": ["ZnS's bare levels, and so the dipole, are those of its partly filled plane, and may be far from a real surface's. So may the line-up, where the crystals hardly bond.", "The joined cell has rearranged, moving an atom of S in ZnS by 3.5 Å and an atom of O in TaO₂ by 1.9 Å, and another search could end elsewhere.", "Alone, the slab of ZnS has rearranged, moving an atom of S by 2.3 Å. Its bare levels are that slab's, and the work is measured against it."]}, "run_times": ["structure search with the learned potential PET-MAD and D3 (233 atoms): 466 s on 16 vCPUs (Intel Xeon).", "r²SCAN+rVV10 potentials and edges of a bulk crystal in our DFT code (8 atoms): 7 s on 16 vCPUs (AMD EPYC).", "HSE06 band edges of a bulk crystal in our DFT code (8 atoms): 20 s on 16 vCPUs (Intel Xeon).", "r²SCAN+rVV10 relaxation of a slab in our DFT code, 6 runs (105 to 233 atoms): 101 to 2,648 s each on 16 vCPUs (Intel Xeon).", "r²SCAN+rVV10 single point of a slab in our DFT code, 2 runs (233 atoms): 442 to 492 s each on 60 vCPUs (AMD EPYC, Intel Xeon).", "r²SCAN+rVV10 single point of a slab in our DFT code, 3 runs (105 to 128 atoms): 158 to 262 s each on 16 vCPUs (Intel Xeon)."]}